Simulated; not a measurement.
{"material": "Fm-3m KF(100) on P4mm BaTiO₃(100)", "family": "junctions of semiconductors and insulators", "design": {"substrate": "BaTiO3", "film": "KF", "fit": 1}, "method": "One abrupt interface between two stoichiometric slabs in vacuum, at 0 K, with the film strained to the substrate. Indices are on the axes of each space group's standard setting. Each crystal was relaxed beforehand in r²SCAN+rVV10 in VASP. The learned potential PET-MAD ranked its faces and endings, and with D3 chose the arrangement, and but for magnetic metals and some other magnets set the film's thinning and inner displacements and each slab's far face, which DFT holds as they are. r²SCAN+rVV10 in our DFT code (PAW, 480 eV, dipole correction) relaxed up to 6 Å on each side of the interface, and the same atoms of each slab alone, for up to three pairs of endings. The values are those of the pair with the highest work of separation less the cost of its two cuts, which is the potential's less what the bare slabs gain in DFT. Band edges are those of the unstrained bulk crystals in HSE06, plus any spin–orbit shift from r²SCAN in VASP, lined up by the atoms' potentials in each slab's middle, and followed to the interface along any field there.", "check_against_measurements": {"summary": "The valence offsets were compared with published measurements on 103 pairs, whatever face was measured, and the conduction offsets on 40, many of them derived from measured gaps. They were 0.91 and 0.93 eV off (root mean square). Half of the valence offsets were within 0.38 eV, but 19 missed by over 1 eV, and the worst by 3.9 eV. Sorted afterwards, those with a face that is said to be made neutral by a partly filled plane, or with a warning of a field, did no better than predicting no change, and those with a gap of over 6 eV were about 1.2 eV off. The work and the dipole are unchecked. About a fifth of the library was added after this comparison: most of its magnets, ordered alloys and semimetals, every crystal of over 24 atoms, and those with Pr, Nd or a noble gas.", "properties": {"valence offset": {"bar": "missed, with a mean error in a change of 0.92 eV, against a bar of 0.35 and 1.76 for predicting no change", "least_change_taken_as_resolved": "0.95 eV"}, "conduction offset": {"bar": "missed, with a mean error in a change of 0.70 eV, against a bar of 0.35 and 1.42 for predicting no change", "least_change_taken_as_resolved": "0.95 eV"}}}, "known_limit": "Our DFT code often warns that a k-mesh, which is shifted off Γ, lacks the crystal's symmetry. For 107 bulk crystals with that warning, the HSE06 gaps were within 0.1 eV of VASP's. Its effect on the slabs is untested.", "warnings": ["Nothing tests how far the two crystals would react in time, or whether this interface could be grown. Other faces, endings or oxygen contents can give very different values."], "caution": "Some of these results are doubtful; see the notes after them.", "substrate": {"formula": "BaTiO3", "space_group": "P4mm", "lattice_lengths_A": [3.976, 3.976, 4.038], "face": "(100)", "cells_in_the_ending": 1, "outer_planes_before_relaxing": "TiO₂, BaO at 2.0 Å", "on_the_relaxed_bare_face": "each element's outermost atom lies at a depth of 0.0 Å for O, 0.1 Å for Ti and 1.9 Å for Ba", "hse06_gap_eV": 3.28, "r2scan_rvv10_gap_without_spin_orbit_coupling_eV": 2.21, "spin_orbit_coupling_included": true, "bare_ionisation_energy_eV": 7.45, "bare_electron_affinity_eV": 4.16}, "film": {"formula": "KF", "space_group": "Fm-3m", "lattice_lengths_A": [5.277, 5.277, 5.277], "face": "(100)", "cells_in_the_ending": 1, "outer_planes_before_relaxing": "KF, KF at 2.6 Å", "on_the_relaxed_bare_face": "each element's outermost atom lies at a depth of 0.0 Å for K and 0.0 Å for F", "note": "The lattice lengths are the unstrained crystal's, and the bare levels the strained film's.", "hse06_gap_eV": 8.4, "r2scan_rvv10_gap_without_spin_orbit_coupling_eV": 6.93, "spin_orbit_coupling_included": false, "bare_ionisation_energy_eV": 7.55, "bare_electron_affinity_eV": -0.85}, "fit": "5 cells of KF(100) on 4 of BaTiO₃(100), with [031] along [010], in 64.2 Å² and 170 atoms; the film is strained by −3.2% and −4.7% in the plane and +1.5% along its normal", "values": {"valence_offset_eV": -3.08, "conduction_offset_eV": 2.04, "work_of_separation_J_per_m2": 0.74, "shortest_distance_across_A": 2.0, "interface_dipole_eV": -2.98, "alignment": "straddling (type I), with the lower conduction edge in BaTiO₃ and the higher valence edge in BaTiO₃"}, "standard_errors": {}, "definitions": {"valence_offset_eV": "The film's valence edge less the substrate's.", "conduction_offset_eV": "The film's conduction edge less the substrate's.", "work_of_separation_J_per_m2": "The energy to part the interface into two relaxed slabs, with the film still strained.", "shortest_distance_across_A": "The shortest distance between an atom of the substrate and one of the film.", "interface_dipole_eV": "How far joining raises the film's levels against the substrate's, from where a common vacuum level puts them."}, "search": ["the learned potential PET-MAD, with D3's dispersion, relaxed 32 placings of 2 pairs of endings, and has a work of separation of 0.83 J/m² for this one", "BaTiO₃ ends, before relaxing and in one cell of its face, in TiO₂, BaO at 2.0 Å", "KF ends, before relaxing and in one cell of its face, in KF, KF at 2.6 Å"], "other_endings": ["in the same DFT with BaTiO₃ ending in BaO, TiO₂ at 2.0 Å, which ranks 0.41 J/m² behind: valence offset −4.07 eV, conduction offset +1.05 eV, dipole −0.35 eV and work of separation 0.32 J/m², with a bare ionisation energy of 3.83 eV for BaTiO₃ and K–O nearest across (its joined cell's furthest atom, of F, moved 0.27 Å)"], "bonding": "shortest distance across 2.00 Å (F–Ti, the film's atom first); contacts within 1.17 times their covalent radii and 0.7 Å of both atoms' shortest: F–Ti 4.7 per nm² at 2.00–2.07 Å, K–O 14.0 per nm² at 2.66–3.14 Å, K–Ti 1.6 per nm² at 3.32 Å", "structure": {"cell_A": [[7.952, 0.0, 0.0], [0.0, 8.076, 0.0], [0.0, 0.0, 50.4]], "symbols": "Ba O Ti O O Ba O Ti O O Ba O Ti O O Ba O Ti O O Ba O Ti O O Ba O Ti O O Ba O Ti O O Ba O Ti O O Ba O Ti O O Ba O Ti O O Ba O Ti O O Ba O Ti O O Ba O Ti O O Ba O Ti O O Ba O Ti O O Ba O Ti O O Ba O Ti O O Ba O Ti O O Ba O Ti O O Ba O Ti O O K F K F K F K F K F K F K F K F K F K F K F K F K F K F K F K F K F K F K F K F K F K F K F K F K F K F K F K F K F K F K F K F K F K F K F", "substrate_atoms": 100, "positions_from_the_learned_potential_A": [[0.01, 0.02, 6.81], [1.98, 1.97, 6.77], [2.0, 2.07, 8.66], [1.99, 3.97, 8.67], [7.94, 1.98, 8.68], [0.0, 0.01, 10.72], [1.99, 1.97, 10.71], [1.99, 2.09, 12.68], [1.99, 3.95, 12.68], [0.0, 1.97, 12.68], [0.0, 0.01, 14.66], [1.99, 1.97, 14.66], [1.99, 2.09, 16.65], [1.99, 3.95, 16.65], [0.0, 1.97, 16.65], [0.0, 0.01, 18.64], [1.99, 1.97, 18.64], [2.04, 2.1, 20.64], [1.99, 3.94, 20.62], [7.92, 1.97, 20.62], [0.02, 0.04, 22.7], [1.91, 1.98, 22.61], [2.08, 2.08, 24.58], [1.98, 3.89, 24.69], [7.82, 1.96, 24.67], [0.01, 4.06, 6.81], [1.98, 6.01, 6.77], [2.0, 6.11, 8.66], [1.99, 8.01, 8.67], [7.94, 6.02, 8.68], [0.0, 4.05, 10.72], [1.99, 6.01, 10.71], [1.99, 6.13, 12.68], [1.99, 7.99, 12.68], [0.0, 6.01, 12.68], [0.0, 4.05, 14.66], [1.99, 6.01, 14.66], [1.99, 6.13, 16.65], [1.99, 7.99, 16.65], [0.0, 6.01, 16.65], [0.0, 4.05, 18.64], [1.99, 6.01, 18.64], [1.92, 6.13, 20.64], [1.98, 7.97, 20.64], [0.04, 6.0, 20.62], [0.04, 4.04, 22.71], [2.0, 5.95, 22.63], [2.13, 6.12, 24.58], [2.0, 7.9, 24.53], [7.89, 5.98, 24.7], [3.99, 0.02, 6.81], [5.96, 1.97, 6.77], [5.98, 2.07, 8.66], [5.96, 3.97, 8.67], [3.97, 1.98, 8.68], [3.98, 0.01, 10.72], [5.96, 1.97, 10.71], [5.96, 2.09, 12.68], [5.96, 3.95, 12.68], [3.98, 1.97, 12.68], [3.98, 0.01, 14.66], [5.96, 1.97, 14.66], [5.96, 2.09, 16.65], [5.96, 3.95, 16.65], [3.98, 1.97, 16.65], [3.98, 0.01, 18.64], [5.96, 1.97, 18.64], [6.03, 2.11, 20.65], [5.97, 3.95, 20.63], [3.94, 1.97, 20.63], [3.98, 0.03, 22.63], [5.95, 1.99, 22.61], [6.01, 2.16, 24.59], [5.92, 3.98, 24.6], [3.87, 1.94, 24.49], [3.99, 4.06, 6.81], [5.96, 6.01, 6.77], [5.98, 6.11, 8.66], [5.96, 8.01, 8.67], [3.97, 6.02, 8.68], [3.98, 4.05, 10.72], [5.96, 6.01, 10.71], [5.96, 6.13, 12.68], [5.96, 7.99, 12.68], [3.98, 6.01, 12.68], [3.98, 4.05, 14.66], [5.96, 6.01, 14.66], [5.96, 6.13, 16.65], [5.96, 7.99, 16.65], [3.98, 6.01, 16.65], [3.98, 4.05, 18.64], [5.96, 6.01, 18.64], [5.91, 6.14, 20.58], [5.97, 7.98, 20.62], [4.02, 6.0, 20.63], [3.99, 4.04, 22.66], [6.01, 6.02, 22.58], [6.04, 6.15, 24.41], [5.93, 7.95, 24.6], [4.01, 5.99, 24.58], [6.95, 1.48, 43.63], [6.15, 7.13, 43.61], [6.16, 7.14, 40.95], [6.95, 1.48, 40.95], [6.95, 1.48, 38.27], [6.15, 7.13, 38.27], [6.15, 7.13, 35.59], [6.95, 1.48, 35.59], [6.95, 1.48, 32.91], [6.15, 7.13, 32.91], [6.07, 7.08, 30.2], [7.0, 1.41, 30.13], [7.58, 1.25, 27.41], [5.72, 6.85, 27.69], [0.58, 6.32, 43.63], [7.74, 3.9, 43.61], [7.75, 3.91, 40.95], [0.59, 6.33, 40.95], [0.58, 6.32, 38.27], [7.74, 3.9, 38.27], [7.74, 3.9, 35.59], [0.58, 6.32, 35.59], [0.58, 6.32, 32.91], [7.74, 3.9, 32.91], [7.68, 3.91, 30.3], [0.59, 6.38, 29.99], [0.04, 6.21, 27.37], [7.54, 3.78, 27.84], [3.76, 7.94, 43.63], [2.97, 5.52, 43.61], [2.98, 5.52, 40.95], [3.77, 7.95, 40.95], [3.76, 7.94, 38.27], [2.97, 5.52, 38.27], [2.97, 5.52, 35.59], [3.76, 7.94, 35.59], [3.76, 7.94, 32.91], [2.97, 5.52, 32.91], [2.97, 5.6, 30.28], [3.72, 7.97, 30.32], [3.96, 0.01, 26.51], [2.33, 6.05, 26.61], [5.36, 4.71, 43.63], [4.56, 2.29, 43.61], [4.57, 2.29, 40.95], [5.36, 4.71, 40.95], [5.36, 4.71, 38.27], [4.56, 2.28, 38.27], [4.56, 2.28, 35.59], [5.36, 4.71, 35.59], [5.36, 4.71, 32.91], [4.56, 2.28, 32.91], [4.62, 2.22, 30.21], [5.25, 4.63, 30.16], [5.17, 4.42, 27.19], [5.51, 2.03, 26.51], [2.17, 3.09, 43.63], [1.38, 0.67, 43.61], [1.39, 0.68, 40.95], [2.18, 3.1, 40.95], [2.17, 3.09, 38.27], [1.38, 0.67, 38.27], [1.38, 0.67, 35.59], [2.17, 3.09, 35.59], [2.17, 3.09, 32.91], [1.38, 0.67, 32.91], [1.41, 0.71, 30.31], [2.22, 3.15, 30.03], [2.01, 3.79, 27.49], [1.98, 1.61, 26.53]], "relaxed_positions_A": [[0.01, 0.02, 6.81], [1.98, 1.97, 6.77], [2.0, 2.07, 8.66], [1.99, 3.97, 8.67], [7.94, 1.98, 8.68], [0.0, 0.01, 10.72], [1.99, 1.97, 10.71], [1.99, 2.09, 12.68], [1.99, 3.95, 12.68], [0.0, 1.97, 12.68], [0.0, 0.01, 14.66], [1.99, 1.97, 14.66], [1.99, 2.09, 16.65], [1.99, 3.95, 16.65], [0.0, 1.97, 16.65], [0.0, 0.01, 18.64], [1.99, 1.97, 18.64], [2.04, 2.1, 20.63], [1.99, 3.95, 20.62], [7.92, 1.97, 20.62], [0.02, 0.03, 22.69], [1.91, 1.98, 22.62], [2.07, 2.08, 24.58], [1.98, 3.88, 24.71], [7.82, 1.94, 24.67], [0.01, 4.06, 6.81], [1.98, 6.01, 6.77], [2.0, 6.11, 8.66], [1.99, 8.01, 8.67], [7.94, 6.02, 8.68], [0.0, 4.05, 10.72], [1.99, 6.01, 10.71], [1.99, 6.13, 12.68], [1.99, 7.99, 12.68], [0.0, 6.01, 12.68], [0.0, 4.05, 14.66], [1.99, 6.01, 14.66], [1.99, 6.13, 16.65], [1.99, 7.99, 16.65], [0.0, 6.01, 16.65], [0.0, 4.05, 18.64], [1.99, 6.01, 18.64], [1.92, 6.12, 20.63], [1.99, 7.97, 20.64], [0.04, 6.0, 20.63], [0.04, 4.04, 22.71], [2.0, 5.95, 22.64], [2.11, 6.12, 24.57], [2.0, 7.9, 24.54], [7.89, 5.98, 24.7], [3.99, 0.02, 6.81], [5.96, 1.97, 6.77], [5.98, 2.07, 8.66], [5.96, 3.97, 8.67], [3.97, 1.98, 8.68], [3.98, 0.01, 10.72], [5.96, 1.97, 10.71], [5.96, 2.09, 12.68], [5.96, 3.95, 12.68], [3.98, 1.97, 12.68], [3.98, 0.01, 14.66], [5.96, 1.97, 14.66], [5.96, 2.09, 16.65], [5.96, 3.95, 16.65], [3.98, 1.97, 16.65], [3.98, 0.01, 18.64], [5.96, 1.97, 18.64], [6.03, 2.11, 20.64], [5.97, 3.95, 20.63], [3.93, 1.97, 20.63], [3.98, 0.02, 22.62], [5.95, 1.98, 22.61], [6.01, 2.15, 24.58], [5.92, 3.98, 24.59], [3.87, 1.93, 24.49], [3.99, 4.06, 6.81], [5.96, 6.01, 6.77], [5.98, 6.11, 8.66], [5.96, 8.01, 8.67], [3.97, 6.02, 8.68], [3.98, 4.05, 10.72], [5.96, 6.01, 10.71], [5.96, 6.13, 12.68], [5.96, 7.99, 12.68], [3.98, 6.01, 12.68], [3.98, 4.05, 14.66], [5.96, 6.01, 14.66], [5.96, 6.13, 16.65], [5.96, 7.99, 16.65], [3.98, 6.01, 16.65], [3.98, 4.05, 18.64], [5.96, 6.01, 18.64], [5.91, 6.14, 20.57], [5.97, 7.98, 20.61], [4.02, 6.01, 20.63], [3.98, 4.03, 22.66], [6.01, 6.02, 22.58], [6.04, 6.15, 24.4], [5.93, 7.95, 24.6], [4.01, 5.98, 24.6], [6.96, 1.48, 43.62], [6.16, 7.14, 43.6], [6.17, 7.14, 40.94], [6.96, 1.49, 40.94], [6.96, 1.48, 38.25], [6.16, 7.14, 38.25], [6.16, 7.14, 35.58], [6.96, 1.48, 35.58], [6.96, 1.48, 32.9], [6.16, 7.14, 32.9], [6.09, 7.07, 30.19], [7.01, 1.41, 30.19], [7.57, 1.23, 27.35], [5.7, 6.84, 27.73], [0.59, 6.33, 43.62], [7.75, 3.91, 43.6], [7.76, 3.91, 40.94], [0.6, 6.34, 40.94], [0.59, 6.33, 38.25], [7.75, 3.9, 38.25], [7.75, 3.9, 35.58], [0.59, 6.33, 35.58], [0.59, 6.33, 32.9], [7.75, 3.9, 32.9], [7.7, 3.91, 30.29], [0.6, 6.37, 30.03], [0.01, 6.18, 27.35], [7.5, 3.77, 27.85], [3.78, 7.94, 43.62], [2.98, 5.52, 43.6], [2.99, 5.53, 40.94], [3.78, 7.95, 40.94], [3.78, 7.94, 38.25], [2.98, 5.52, 38.25], [2.98, 5.52, 35.58], [3.78, 7.94, 35.58], [3.78, 7.94, 32.9], [2.98, 5.52, 32.9], [2.99, 5.61, 30.21], [3.74, 7.98, 30.36], [3.96, -0.0, 26.48], [2.33, 6.05, 26.63], [5.37, 4.71, 43.62], [4.57, 2.29, 43.6], [4.58, 2.3, 40.94], [5.37, 4.72, 40.94], [5.37, 4.71, 38.25], [4.57, 2.29, 38.25], [4.57, 2.29, 35.58], [5.37, 4.71, 35.58], [5.37, 4.71, 32.9], [4.57, 2.29, 32.9], [4.64, 2.22, 30.09], [5.27, 4.63, 30.25], [5.12, 4.44, 27.1], [5.5, 2.03, 26.51], [2.19, 3.1, 43.62], [1.39, 0.68, 43.6], [1.4, 0.68, 40.94], [2.19, 3.1, 40.94], [2.19, 3.1, 38.25], [1.39, 0.67, 38.25], [1.39, 0.67, 35.58], [2.19, 3.1, 35.58], [2.19, 3.1, 32.9], [1.39, 0.67, 32.9], [1.43, 0.72, 30.25], [2.24, 3.15, 30.05], [1.97, 3.78, 27.47], [1.98, 1.6, 26.55]], "largest_force_eV_per_A": 0.035}, "notes_on_the_results": {"warnings": ["In the slab of KF, the elements' potentials have shifted from the bulk's by amounts that differ by 0.32 eV, and their mean places its edges.", "The joined cell has rearranged, moving an atom of F in KF by 1.5 Å, and another search could end elsewhere."]}, "run_times": ["structure search with the learned potential PET-MAD and D3 (170 atoms): 446 s on 16 vCPUs (AMD EPYC).", "r²SCAN+rVV10 potentials and edges of a bulk crystal in our DFT code, 2 runs (2 to 5 atoms): 5 to 7 s each on 16 vCPUs (AMD EPYC, Intel Xeon).", "HSE06 band edges of a bulk crystal in our DFT code, 2 runs (2 to 5 atoms): 5 to 14 s each on 16 vCPUs (AMD EPYC, Intel Xeon).", "r²SCAN+rVV10 relaxation of a slab in our DFT code, 4 runs (70 to 170 atoms): 30 to 617 s each on 16 vCPUs (AMD EPYC, Intel Xeon).", "r²SCAN+rVV10 single point of a slab in our DFT code, 5 runs (70 to 170 atoms): 51 to 405 s each on 16 vCPUs (AMD EPYC, Intel Xeon).", "r²SCAN+rVV10 relaxation of a slab in our DFT code (170 atoms): 873 s on 16 vCPUs (Intel Xeon)."]}